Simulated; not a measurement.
{"formula": "SrTi4(AsO4)6", "space_group": "R-3", "property": "effective masses", "method": {"name": "r²SCAN without spin–orbit coupling or phonons, as the bare bands' conductivity masses, averaged over each edge's carriers at 300 K", "program": "The DFT code and BoltzTraP2 26.3.1"}, "notes": ["A carrier's mass is the harmonic mean over directions.", "The distance to the next band is the least at one k-point, among the states within 0.1 eV of the edge.", "Coordinates of k are in the reciprocal axes of the conventional cell.", "The remaining notes are on the crystal's structure and ground state.", "In a wide-gap oxide of Ti, V, Nb, Ta, Mo or W, the gap in r²SCAN is typically 0 to 15% below the measured edge of absorption, by our tests."], "caution": "Some of these results are doubtful; see the notes after them.", "structure": {"cell": {"a": 8.558, "c": 23.295}, "sites": [["Sr", "3a", 0, 0, 0], ["Ti", "6c", 0, 0, 0.1465], ["Ti", "6c", 0, 0, 0.3551], ["As", "18f", 0.002, 0.2814, 0.748], ["O", "18f", 0.0138, 0.821, 0.1889], ["O", "18f", 0.0237, 0.1866, 0.0883], ["O", "18f", 0.087, 0.2161, 0.399], ["O", "18f", 0.0934, 0.2154, 0.6962]], "relaxed_in": "r²SCAN", "starting_structure": "a guess, made by putting other elements into another crystal's structure, and relaxing or resizing it with learned potentials"}, "values": {"electron_mass_mₑ": 9.6, "electron_masses_by_direction_mₑ": {"in the ab plane": 7.2, "along c": 28}, "electron_density_of_states_mass_mₑ": 13, "effective_density_of_conduction_states_at_300_K_per_cm3": 1.2e+21, "conduction_bottom_at": "near k = (0.67, −0.4, 0.27)", "distance_to_the_next_conduction_band_eV": 0.0, "hole_mass_mₑ": 18, "hole_masses_by_direction_mₑ": {"in the ab plane": 21, "along c": 15}, "hole_density_of_states_mass_mₑ": 19, "effective_density_of_valence_states_at_300_K_per_cm3": 2.1e+21, "valence_top_at": "near k = (0, 0.15, 0.41)", "distance_to_the_next_valence_band_eV": 0.0}, "ground_state": {"method": "r²SCAN", "program": "dft", "energy_above_hull_meV_per_atom": 0, "magnetic_order": "none"}, "notes_on_the_results": {"on_the_method": {"known_error": "We have no test on bands as narrow as its electrons' and holes', whose masses depend strongly on the functional, and whose real carriers often hop as small polarons."}}, "run_times": {"this_property": ["r²SCAN single point with band energies, 5 runs (35 atoms, 25 k-points): from 15 s (bands at 23 k-points) to 83 s (bands at 320 k-points) on 16 vCPUs (AMD EPYC), summing to 4.1 min.", "r²SCAN single point with band energies (35 atoms, 25 k-points, bands at 2 k-points): 11 s on 4 vCPUs (AMD EPYC).", "BoltzTraP2, band interpolation and Boltzmann transport (35 atoms, 22 bands, 255 irreducible k-points): 8 s on 4 vCPUs (AMD EPYC).", "Together these used 67 vCPU-minutes."]}}